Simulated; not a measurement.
{"series": "Y at the grain boundaries of Ru (hcp)", "what_changes": "the boundary", "about": "These values are gathered from the members' own records, and the series may have further members that aren't given here. A pair of members is compared in the methods that have both. The methods disagree on it if two put it in opposite orders, each by more than any stated margin, and it's otherwise too close to tell if one is within that margin. Signs are counted likewise. A percentage is null where the mean size is within the margin. Agreement between methods doesn't show that they're right.", "quantities": [{"quantity": "segregation energy, in eV: the guest's lowest form at the boundary less its lowest in the bulk, so negative where it's bound", "methods_and_checks": ["r²SCAN relaxations, from a learned potential's search, with the other methods as single points on those structures, scaled to their own lattices. They're at 0 K, with one guest in a small periodic cell. In our tests on 14 cases in metals, twice the area moved the lowest segregation energy by 0.04 eV on average (6% of the mean size, and at most 0.20 eV), and the change in the work of separation by 0.05 eV on average (5% of the mean size, and at most 0.39 eV). Harder searches on other potentials found a form over 0.05 eV lower, in the bulk or at the boundary, in none of 40 random cases, and on the faces in 1 of 40. This sort missed its lab check, of segregation energies in metals. Differences between guests' enthalpies in one metal were off by 0.43 eV, or 139% of their measured size. The median of three of our higher-energy boundaries stood for a polycrystal. Ours is the lowest site's energy at 0 K, while a measurement is made hot, and averages over many sites."], "members": [{"member": "(10-11)[1-210] symmetric tilt boundary", "r²SCAN": -0.77, "PBEsol": -0.79, "RPBE": -0.73}, {"member": "(10-12)[1-210] symmetric tilt boundary", "r²SCAN": -1.51, "PBEsol": -1.52, "RPBE": -1.42}, {"member": "Σ7 (21-30)[0001] symmetric tilt boundary", "r²SCAN": -3.28, "PBEsol": -3.31, "RPBE": -3.1}], "agreement": {"margin": 0.05, "all methods": {"on_each_member's_sign": {"agree": 3, "disagree": 0}, "on_each_pair's_order": {"agree": 3, "disagree": 0}}, "PBEsol against r²SCAN": {"on_each_member's_sign": {"agree": 3, "disagree": 0}, "on_each_pair's_order": {"agree": 3, "disagree": 0}, "mean_difference": -0.02, "mean_absolute_difference_as_percent_of_the_mean_size": 1.1, "mean_absolute_difference_in_changes_between_members_as_percent_of_their_mean_size": 0.8}, "RPBE against r²SCAN": {"on_each_member's_sign": {"agree": 3, "disagree": 0}, "on_each_pair's_order": {"agree": 3, "disagree": 0}, "mean_difference": 0.103, "mean_absolute_difference_as_percent_of_the_mean_size": 5.6, "mean_absolute_difference_in_changes_between_members_as_percent_of_their_mean_size": 5.6}}}, {"quantity": "change in the ideal work of separation, in eV for each guest, when the boundary is parted into two free faces, with the guest in its lowest form on or just under either face", "methods_and_checks": ["r²SCAN relaxations, from a learned potential's search, with the other methods as single points on those structures, scaled to their own lattices. They're at 0 K, with one guest in a small periodic cell. In our tests on 14 cases in metals, twice the area moved the lowest segregation energy by 0.04 eV on average (6% of the mean size, and at most 0.20 eV), and the change in the work of separation by 0.05 eV on average (5% of the mean size, and at most 0.39 eV). Harder searches on other potentials found a form over 0.05 eV lower, in the bulk or at the boundary, in none of 40 random cases, and on the faces in 1 of 40. This sort passed its lab check, of the sign of a guest's effect on cohesion in metals. Most of those measurements are loose, and the size of the change is unchecked."], "members": [{"member": "(10-11)[1-210] symmetric tilt boundary", "r²SCAN": -2.87, "PBEsol": -2.93, "RPBE": -2.56}, {"member": "(10-12)[1-210] symmetric tilt boundary", "r²SCAN": -2.48, "PBEsol": -2.6, "RPBE": -2.17}, {"member": "Σ7 (21-30)[0001] symmetric tilt boundary", "note": "In r²SCAN, PBEsol and RPBE, on the faces, the cell without the guest is magnetic, which may be an artefact.", "r²SCAN": -0.85, "PBEsol": -1.07, "RPBE": -0.77}], "agreement": {"margin": 0.05, "all methods": {"on_each_member's_sign": {"agree": 3, "disagree": 0}, "on_each_pair's_order": {"agree": 3, "disagree": 0}}, "PBEsol against r²SCAN": {"on_each_member's_sign": {"agree": 3, "disagree": 0}, "on_each_pair's_order": {"agree": 3, "disagree": 0}, "mean_difference": -0.133, "mean_absolute_difference_as_percent_of_the_mean_size": 6.5, "mean_absolute_difference_in_changes_between_members_as_percent_of_their_mean_size": 7.9}, "RPBE against r²SCAN": {"on_each_member's_sign": {"agree": 3, "disagree": 0}, "on_each_pair's_order": {"agree": 3, "disagree": 0}, "mean_difference": 0.233, "mean_absolute_difference_as_percent_of_the_mean_size": 11.3, "mean_absolute_difference_in_changes_between_members_as_percent_of_their_mean_size": 11.4}}}]}